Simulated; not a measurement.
{"material": "I-42d CuInTe₂(110) on F-43m BP(110)", "family": "junctions of semiconductors and insulators", "design": {"substrate": "BP", "film": "CuInTe2", "fit": 1}, "method": "One abrupt interface between two stoichiometric slabs in vacuum, at 0 K, with the film strained to the substrate. Indices are on the axes of each space group's standard setting. Each crystal was relaxed beforehand in r²SCAN+rVV10 in VASP. The learned potential PET-MAD ranked its faces and endings, and with D3 chose the arrangement, and but for magnetic metals and some other magnets set the film's thinning and inner displacements and each slab's far face, which DFT holds as they are. r²SCAN+rVV10 in our DFT code (PAW, 480 eV, dipole correction) relaxed up to 6 Å on each side of the interface, and the same atoms of each slab alone, for up to three pairs of endings. The values are those of the pair with the highest work of separation less the cost of its two cuts, which is the potential's less what the bare slabs gain in DFT. Band edges are those of the unstrained bulk crystals in HSE06, plus any spin–orbit shift from r²SCAN in VASP, lined up by the atoms' potentials in each slab's middle, and followed to the interface along any field there.", "check_against_measurements": {"summary": "The valence offsets were compared with published measurements on 103 pairs, whatever face was measured, and the conduction offsets on 40, many of them derived from measured gaps. They were 0.91 and 0.93 eV off (root mean square). Half of the valence offsets were within 0.38 eV, but 19 missed by over 1 eV, and the worst by 3.9 eV. Sorted afterwards, those with a face that is said to be made neutral by a partly filled plane, or with a warning of a field, did no better than predicting no change, and those with a gap of over 6 eV were about 1.2 eV off. The work and the dipole are unchecked. About a fifth of the library was added after this comparison: most of its magnets, ordered alloys and semimetals, every crystal of over 24 atoms, and those with Pr, Nd or a noble gas.", "properties": {"valence offset": {"bar": "missed, with a mean error in a change of 0.92 eV, against a bar of 0.35 and 1.76 for predicting no change", "least_change_taken_as_resolved": "0.95 eV"}, "conduction offset": {"bar": "missed, with a mean error in a change of 0.70 eV, against a bar of 0.35 and 1.42 for predicting no change", "least_change_taken_as_resolved": "0.95 eV"}}}, "known_limit": "Our DFT code often warns that a k-mesh, which is shifted off Γ, lacks the crystal's symmetry. For 107 bulk crystals with that warning, the HSE06 gaps were within 0.1 eV of VASP's. Its effect on the slabs is untested.", "warnings": ["Nothing tests how far the two crystals would react in time, or whether this interface could be grown. Other faces, endings or oxygen contents can give very different values."], "caution": "Some of these results are doubtful; see the notes after them.", "substrate": {"formula": "BP", "space_group": "F-43m", "lattice_lengths_A": [4.527, 4.527, 4.527], "face": "(110)", "cells_in_the_ending": 1, "outer_planes_before_relaxing": "BP, BP at 1.6 Å", "on_the_relaxed_bare_face": "each element's outermost atom lies at a depth of 0.0 Å for P and 0.5 Å for B", "hse06_gap_eV": 1.95, "r2scan_rvv10_gap_without_spin_orbit_coupling_eV": 1.38, "spin_orbit_coupling_included": false, "bare_ionisation_energy_eV": 6.09, "bare_electron_affinity_eV": 4.14}, "film": {"formula": "CuInTe2", "space_group": "I-42d", "lattice_lengths_A": [6.209, 6.209, 12.407], "face": "(110)", "cells_in_the_ending": 1, "outer_planes_before_relaxing": "CuInTe, Te at 0.3 Å, CuInTe at 2.3 Å, Te at 2.5 Å", "on_the_relaxed_bare_face": "each element's outermost atom lies at a depth of 0.0 Å for Te, 0.8 Å for Cu and 0.8 Å for In", "note": "The lattice lengths are the unstrained crystal's, and the bare levels the strained film's.", "hse06_gap_eV": 0.83, "r2scan_rvv10_gap_without_spin_orbit_coupling_eV": 0.46, "spin_orbit_coupling_included": true, "bare_ionisation_energy_eV": 5.02, "bare_electron_affinity_eV": 4.19}, "fit": "1 cell of CuInTe₂(110) on 4 of BP(110), with [1-11] along [1-1-1], in 58.0 Å² and 156 atoms; the film is strained by +3.2% and +3.1% in the plane and −2.3% along its normal", "values": {"valence_offset_eV": 0.32, "conduction_offset_eV": -0.79, "work_of_separation_J_per_m2": 1.01, "shortest_distance_across_A": 2.18, "interface_dipole_eV": -0.75, "alignment": "straddling (type I), with the lower conduction edge in CuInTe₂ and the higher valence edge in CuInTe₂"}, "standard_errors": {}, "definitions": {"valence_offset_eV": "The film's valence edge less the substrate's.", "conduction_offset_eV": "The film's conduction edge less the substrate's.", "work_of_separation_J_per_m2": "The energy to part the interface into two relaxed slabs, with the film still strained.", "shortest_distance_across_A": "The shortest distance between an atom of the substrate and one of the film.", "interface_dipole_eV": "How far joining raises the film's levels against the substrate's, from where a common vacuum level puts them."}, "search": ["the learned potential PET-MAD, with D3's dispersion, relaxed 32 placings, and has a work of separation of 1.04 J/m² for this one", "BP ends, before relaxing and in one cell of its face, in BP, BP at 1.6 Å", "CuInTe₂ ends, before relaxing and in one cell of its face, in CuInTe, Te at 0.3 Å, CuInTe at 2.3 Å, Te at 2.5 Å"], "other_endings": [], "bonding": "shortest distance across 2.18 Å (Cu–P, the film's atom first); contacts within 1.17 times their covalent radii and 0.7 Å of both atoms' shortest: Cu–P 1.7 per nm² at 2.18 Å, Te–B 3.5 per nm² at 2.32–2.33 Å, In–B 1.7 per nm² at 2.33 Å, In–P 3.5 per nm² at 2.65–2.75 Å, Te–P 1.7 per nm² at 2.71 Å", "structure": {"cell_A": [[6.402, 4.527, 0.0], [-6.402, 4.527, 0.0], [0.0, 0.0, 57.6]], "symbols": "B P B P B P B P B P B P B P B P B P B P B P B P B P B P B P B P B P B P B P B P B P B P B P B P B P B P B P B P B P B P B P B P B P B P B P B P B P B P B P B P B P B P B P B P B P B P B P B P B P B P B P B P B P B P B P B P Te Cu In Te Te Cu In Te Te Cu In Te Te Cu In Te Te Cu In Te Te Cu In Te Te Cu In Te Te Cu In Te Te Cu In Te Te Cu In Te Te Cu In Te", "substrate_atoms": 112, "positions_from_the_learned_potential_A": [[-1.6, 6.56, 7.09], [-3.2, 5.61, 6.62], [-3.2, 4.53, 8.34], [4.8, 3.43, 8.36], [-1.6, 6.79, 9.97], [-3.2, 5.66, 9.96], [-3.2, 4.53, 11.56], [-1.6, 7.92, 11.56], [-1.6, 6.79, 13.17], [-3.2, 5.66, 13.17], [-3.2, 4.53, 14.77], [4.8, 3.4, 14.77], [-1.6, 6.79, 16.37], [-3.2, 5.66, 16.37], [-3.2, 4.53, 17.97], [-1.6, 7.92, 17.97], [-1.6, 6.79, 19.57], [-3.2, 5.66, 19.57], [-3.2, 4.53, 21.17], [4.8, 3.4, 21.17], [-1.59, 6.79, 22.77], [-3.2, 5.67, 22.76], [-3.21, 4.53, 24.35], [-1.59, 7.92, 24.37], [-1.59, 6.79, 25.99], [-3.21, 5.73, 25.94], [-3.22, 4.33, 27.18], [4.79, 3.45, 27.55], [1.6, 2.03, 7.09], [0.0, 1.09, 6.62], [0.0, 0.0, 8.34], [1.6, 3.43, 8.36], [1.6, 2.26, 9.97], [0.0, 1.13, 9.96], [0.0, 0.0, 11.56], [1.6, 3.4, 11.56], [1.6, 2.26, 13.17], [0.0, 1.13, 13.17], [0.0, 0.0, 14.77], [1.6, 3.4, 14.77], [1.6, 2.26, 16.37], [0.0, 1.13, 16.37], [0.0, 0.0, 17.97], [1.6, 3.4, 17.97], [1.6, 2.26, 19.57], [0.0, 1.13, 19.57], [0.0, 0.0, 21.17], [1.6, 3.4, 21.17], [1.6, 2.27, 22.77], [0.0, 1.13, 22.77], [-6.39, 4.53, 24.38], [1.59, 3.4, 24.37], [1.59, 2.3, 25.99], [0.02, 1.14, 25.99], [0.03, 9.01, 27.55], [1.62, 3.39, 27.62], [1.6, 6.56, 7.09], [0.0, 5.61, 6.62], [0.0, 4.53, 8.34], [-4.8, 3.43, 8.36], [1.6, 6.79, 9.97], [0.0, 5.66, 9.96], [0.0, 4.53, 11.56], [1.6, 7.92, 11.56], [1.6, 6.79, 13.17], [-0.0, 5.66, 13.17], [0.0, 4.53, 14.77], [-4.8, 3.4, 14.77], [1.6, 6.79, 16.37], [-0.0, 5.66, 16.37], [0.0, 4.53, 17.97], [1.6, 7.92, 17.97], [1.6, 6.79, 19.57], [-0.0, 5.66, 19.57], [0.0, 4.53, 21.17], [-4.8, 3.4, 21.17], [1.6, 6.79, 22.76], [0.0, 5.66, 22.78], [-0.0, 4.53, 24.39], [1.6, 7.91, 24.36], [1.6, 6.77, 25.95], [-0.01, 5.65, 26.02], [-0.0, 4.45, 27.59], [1.63, 7.89, 27.59], [-1.6, 2.03, 7.09], [3.2, 5.61, 6.62], [3.2, 4.53, 8.34], [-1.6, 3.43, 8.36], [-1.6, 2.26, 9.97], [3.2, 5.66, 9.96], [3.2, 4.53, 11.56], [-1.6, 3.4, 11.56], [-1.6, 2.26, 13.17], [3.2, 5.66, 13.17], [3.2, 4.53, 14.77], [-1.6, 3.4, 14.77], [-1.6, 2.26, 16.37], [3.2, 5.66, 16.37], [3.2, 4.53, 17.97], [-1.6, 3.4, 17.97], [-1.6, 2.26, 19.57], [3.2, 5.66, 19.57], [3.2, 4.53, 21.17], [-1.6, 3.4, 21.17], [-1.6, 2.26, 22.76], [3.2, 5.66, 22.76], [3.2, 4.52, 24.35], [-1.6, 3.39, 24.35], [-1.61, 2.23, 25.91], [3.19, 5.64, 25.94], [3.18, 4.51, 27.51], [-1.63, 3.37, 27.5], [-0.08, 4.95, 50.92], [-1.21, 2.76, 50.17], [-1.14, 7.44, 50.12], [0.02, 0.71, 50.98], [-3.36, 2.94, 48.82], [-5.03, 4.98, 48.81], [1.6, 5.02, 48.67], [3.0, 2.57, 48.52], [-0.12, 0.4, 46.68], [-1.65, 7.32, 46.59], [-1.65, 2.81, 46.56], [-0.1, 5.21, 46.41], [3.1, 2.95, 44.55], [1.56, 5.06, 44.41], [-4.83, 5.05, 44.4], [-3.29, 2.64, 44.26], [-0.09, 4.91, 42.4], [-1.64, 2.8, 42.26], [-1.63, 7.32, 42.26], [-0.1, 0.68, 42.12], [-3.3, 2.95, 40.26], [-4.85, 5.06, 40.12], [1.57, 5.05, 40.11], [3.11, 2.64, 39.97], [-0.09, 0.38, 38.11], [-1.64, 7.32, 37.97], [-1.63, 2.79, 37.97], [-0.1, 5.21, 37.83], [3.1, 2.95, 35.97], [1.56, 5.06, 35.83], [-4.83, 5.05, 35.82], [-3.29, 2.64, 35.68], [-0.17, 4.89, 33.91], [-1.64, 2.74, 33.65], [-1.64, 7.32, 33.68], [-0.08, 0.66, 33.53], [-3.28, 2.92, 31.64], [-4.8, 4.99, 31.52], [1.54, 5.1, 31.69], [3.05, 2.7, 31.45], [-0.12, 0.8, 29.67], [-1.47, 7.55, 29.75], [3.48, 6.23, 29.1], [-0.42, 5.26, 29.7]], "relaxed_positions_A": [[-1.6, 6.56, 7.09], [-3.2, 5.61, 6.62], [-3.2, 4.53, 8.34], [4.8, 3.43, 8.36], [-1.6, 6.79, 9.97], [-3.2, 5.66, 9.96], [-3.2, 4.53, 11.56], [-1.6, 7.92, 11.56], [-1.6, 6.79, 13.17], [-3.2, 5.66, 13.17], [-3.2, 4.53, 14.77], [4.8, 3.4, 14.77], [-1.6, 6.79, 16.37], [-3.2, 5.66, 16.37], [-3.2, 4.53, 17.97], [-1.6, 7.92, 17.97], [-1.6, 6.79, 19.57], [-3.2, 5.66, 19.57], [-3.2, 4.53, 21.17], [4.8, 3.4, 21.17], [-1.6, 6.79, 22.78], [-3.2, 5.66, 22.77], [-3.2, 4.52, 24.37], [-1.59, 7.92, 24.38], [-1.58, 6.85, 26.04], [-3.2, 5.76, 25.97], [-3.23, 4.34, 27.17], [4.81, 3.48, 27.68], [1.6, 2.03, 7.09], [0.0, 1.09, 6.62], [0.0, 0.0, 8.34], [1.6, 3.43, 8.36], [1.6, 2.26, 9.97], [0.0, 1.13, 9.96], [0.0, 0.0, 11.56], [1.6, 3.4, 11.56], [1.6, 2.26, 13.17], [0.0, 1.13, 13.17], [0.0, 0.0, 14.77], [1.6, 3.4, 14.77], [1.6, 2.26, 16.37], [0.0, 1.13, 16.37], [0.0, 0.0, 17.97], [1.6, 3.4, 17.97], [1.6, 2.26, 19.57], [0.0, 1.13, 19.57], [0.0, 0.0, 21.17], [1.6, 3.4, 21.17], [1.59, 2.26, 22.77], [-0.0, 1.13, 22.76], [-6.4, 4.52, 24.36], [1.58, 3.41, 24.36], [1.58, 2.28, 25.95], [0.01, 1.12, 25.96], [0.08, 9.06, 27.56], [1.55, 3.36, 27.57], [1.6, 6.56, 7.09], [0.0, 5.61, 6.62], [0.0, 4.53, 8.34], [-4.8, 3.43, 8.36], [1.6, 6.79, 9.97], [0.0, 5.66, 9.96], [0.0, 4.53, 11.56], [1.6, 7.92, 11.56], [1.6, 6.79, 13.17], [0.0, 5.66, 13.17], [0.0, 4.53, 14.77], [-4.8, 3.4, 14.77], [1.6, 6.79, 16.37], [0.0, 5.66, 16.37], [0.0, 4.53, 17.97], [1.6, 7.92, 17.97], [1.6, 6.79, 19.57], [0.0, 5.66, 19.57], [0.0, 4.53, 21.17], [-4.8, 3.4, 21.17], [1.6, 6.79, 22.77], [-0.01, 5.66, 22.78], [-0.02, 4.53, 24.4], [1.59, 7.91, 24.37], [1.59, 6.76, 25.95], [-0.02, 5.66, 26.04], [-0.04, 4.45, 27.61], [1.63, 7.87, 27.58], [-1.6, 2.03, 7.09], [3.2, 5.61, 6.62], [3.2, 4.53, 8.34], [-1.6, 3.43, 8.36], [-1.6, 2.26, 9.97], [3.2, 5.66, 9.96], [3.2, 4.53, 11.56], [-1.6, 3.4, 11.56], [-1.6, 2.26, 13.17], [3.2, 5.66, 13.17], [3.2, 4.53, 14.77], [-1.6, 3.4, 14.77], [-1.6, 2.26, 16.37], [3.2, 5.66, 16.37], [3.2, 4.53, 17.97], [-1.6, 3.4, 17.97], [-1.6, 2.26, 19.57], [3.2, 5.66, 19.57], [3.2, 4.53, 21.17], [-1.6, 3.4, 21.17], [-1.6, 2.26, 22.76], [3.2, 5.66, 22.77], [3.2, 4.51, 24.36], [-1.61, 3.38, 24.37], [-1.63, 2.2, 25.93], [3.16, 5.6, 25.96], [3.18, 4.5, 27.6], [-1.66, 3.36, 27.53], [0.05, 5.09, 50.93], [-1.08, 2.89, 50.17], [-1.0, 7.58, 50.12], [0.16, 0.85, 50.99], [-3.22, 3.07, 48.83], [-4.89, 5.12, 48.81], [1.74, 5.15, 48.68], [3.14, 2.7, 48.53], [0.01, 0.53, 46.68], [-1.52, 7.45, 46.6], [-1.51, 2.95, 46.56], [0.04, 5.34, 46.41], [3.24, 3.08, 44.56], [1.69, 5.19, 44.41], [-4.7, 5.19, 44.41], [-3.16, 2.78, 44.27], [0.04, 5.04, 42.41], [-1.51, 2.93, 42.26], [-1.5, 7.45, 42.27], [0.04, 0.82, 42.12], [-3.17, 3.08, 40.27], [-4.71, 5.19, 40.12], [1.7, 5.19, 40.12], [3.25, 2.78, 39.98], [0.04, 0.51, 38.12], [-1.51, 7.46, 37.97], [-1.5, 2.93, 37.98], [0.04, 5.34, 37.83], [3.24, 3.08, 35.98], [1.69, 5.19, 35.83], [-4.7, 5.19, 35.83], [-3.16, 2.78, 35.69], [-0.05, 4.98, 33.94], [-1.51, 2.8, 33.67], [-1.41, 7.46, 33.78], [0.12, 0.78, 33.45], [-3.12, 3.04, 31.62], [-4.57, 5.19, 31.44], [1.69, 5.25, 31.79], [3.25, 2.86, 31.61], [0.62, 1.48, 29.28], [-1.67, 7.07, 29.65], [3.31, 6.29, 29.09], [-0.32, 5.04, 29.84]], "largest_force_eV_per_A": 0.021}, "notes_on_the_results": {"warnings": ["The joined cell has rearranged, moving an atom of In in CuInTe₂ by 2.0 Å, and another search could end elsewhere.", "The crystals have begun to react or mix, and the values include that. These atoms have lost at least half of their shortest bonds to their own crystal, and are bonded to the other: 1 Te of CuInTe₂ (from Cu to B) and 1 In of CuInTe₂ (from Te to B)."]}, "run_times": ["structure search with the learned potential PET-MAD and D3 (156 atoms): 366 s on 16 vCPUs (Intel Xeon).", "r²SCAN+rVV10 potentials and edges of a bulk crystal in our DFT code, 2 runs (2 to 8 atoms): 6 to 7 s each on 16 vCPUs (AMD EPYC, Intel Xeon).", "HSE06 band edges of a bulk crystal in our DFT code, 2 runs (2 to 8 atoms): 7 to 14 s each on 16 vCPUs (AMD EPYC, Intel Xeon).", "r²SCAN+rVV10 relaxation of a slab in our DFT code, 3 runs (44 to 156 atoms): 53 to 980 s each on 16 vCPUs (Intel Xeon).", "r²SCAN+rVV10 single point of a slab in our DFT code, 3 runs (44 to 156 atoms): 58 to 292 s each on 16 vCPUs (Intel Xeon)."]}